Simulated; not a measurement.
{"formula": "Bi3Mg2Sb3O14", "space_group": "R-3m", "property": "lattice thermal conductivity", "of": {"temperature_K": 300}, "method": {"name": "harmonic phonons by finite displacements in r²SCAN", "program": "Our DFT code for the forces and phonopy 4.13 for the interpolation, with our own scripts for the force constants and sums", "known_error": "In our tests of r²SCAN, 11 of 136 crystals with a measured structure had an imaginary mode, and in 7 crystals whose lowest mode was at 20i to 73i cm⁻¹, VASP's lay within 9 cm⁻¹ of it."}, "notes": ["The vibrations are calculated without spin–orbit coupling, which can shift them with such heavy atoms.", "The remaining notes are on the crystal's structure and ground state.", "With spin–orbit coupling a gap in r²SCAN is usually too narrow, so it needn't be nearer the real one than the gap without."], "caution": "Some of these results are doubtful; see the notes after them.", "structure": {"cell": {"a": 7.404, "c": 17.713}, "sites": [["Bi", "9d", 0.5, 0, 0.5], ["Mg", "3a", 0, 0, 0], ["Mg", "3b", 0, 0, 0.5], ["Sb", "9e", 0.5, 0, 0], ["O", "6c", 0, 0, 0.1113], ["O", "18h", 0.1345, 0.8655, 0.6866], ["O", "18h", 0.1426, 0.8574, 0.4419]], "relaxed_in": "r²SCAN", "starting_structure": "a guess, made by putting other elements into another crystal's structure, and relaxing or resizing it with learned potentials"}, "values": {"conductivity_W_per_m_K": null}, "ground_state": {"method": "r²SCAN", "program": "our DFT code", "energy_above_hull_meV_per_atom": 7, "magnetic_order": "none"}, "notes_on_the_results": {"notes": ["No conductivity was calculated, since the Boltzmann equation needs every phonon to be real.", "There are imaginary modes at 4 of the 4 wavevectors that were calculated. The lowest calculated mode is 136i cm⁻¹ at Γ. It has 81% of its kinetic energy on Mg and 14% on O, and moves the atoms mostly perpendicular to c. Mg moves furthest. So the crystal would distort at 0 K, unless zero-point motion prevents it. Heat can make such a structure stable, which harmonic phonons can't show.", "The remaining notes are on the crystal's structure and ground state.", "Without spin–orbit coupling, a wide gap in r²SCAN of an oxide of Bi is typically within about 10% of the measured edge of absorption."]}, "run_times": {"this_property": ["Our DFT code, r²SCAN single point (22 atoms, 4×4×4 k-mesh): 16 s on 4 vCPUs (AMD EPYC).", "Our DFT code, r²SCAN single point, 52 runs: from 10 s (22 atoms, 4×4×4 k-mesh) to 48 s (44 atoms, 32 k-points) on 16 vCPUs (AMD EPYC), summing to 26 min.", "Our DFT code, r²SCAN single point, 18 runs: from 11 s (22 atoms, 4×4×4 k-mesh) to 51 s (44 atoms, 32 k-points) on 16 vCPUs (AMD EPYC), summing to 8.2 min.", "Our DFT code, r²SCAN DFPT permittivity and Born charges with their ground state (22 atoms, 50 k-points, further k-points of its own for the field's response): 24 s on 16 vCPUs (AMD EPYC).", "phonopy, phonon spectrum and thermal properties from given force constants (22 atoms): 4 s on 4 vCPUs (AMD EPYC).", "phonopy, phonon density of states from given force constants (22 atoms): 2 s on 4 vCPUs (AMD EPYC).", "Together these used 9.1 vCPU-hours."]}}